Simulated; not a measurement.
{"formula": "SrPt3Ge", "space_group": "Cmcm", "property": "orbital make-up of the electronic states", "method": {"name": "r²SCAN, with Löwdin's projections of the states", "program": "our DFT code", "known_error": "In our tests on 61 crystals, our DFT code and VASP agreed within 0.05 eV on a centre and 1 point on a share nine times in ten, but another choice of orbitals often changes a share by 10 to 60% of itself, and typically moves a centre by 0.1 eV, or by 0.3 for an early metal's d and 0.7 for a metal's p."}, "notes": ["Our DFT code projects the states on free atoms' orbitals, made orthogonal by Löwdin's method, and our own script averages over energy, so counts and shares are approximate.", "A shell's centre is the mean energy of the middle 80% of its filled states, over all its element's atoms, and its marks are the means around their 10% and 90% points. Its count includes its share of the bonds, so a formally empty shell has one too.", "Energies are from the Fermi level, and states are counted down to −12 eV, or −17 for Ge 4s and Ge 4p. A shell may have gaps between its marks, so its centre is a mean and needn't be a level. Weight in a distant band can pull a mark far out, and the centre too.", "Densities of states are of both spins, and are converged to about 5%, except beside narrow peaks and in dips. Those at the Fermi level are averaged over about 0.1 eV, so beside a steep edge they take in its tail.", "The rest of the states lies in shells that aren't named, such as most elements' outer s, or in no orbital, as between the atoms. Most metals' empty p shells aren't projected on, so their neighbours' counts and shares take in part of that weight.", "The empty d shell of Sr is projected on for the shares, and not for the counts.", "The d shell of Sr is wide enough to take in part of the neighbours' states, so its weight at the Fermi level can be too high.", "These states are calculated without spin–orbit coupling, which would split Pt 5d."], "caution": "The crystal's structure or ground state is in some doubt; see the notes after the results.", "values": {"filled_shells": {"Pt 5d": {"electrons_per_atom": 9.1, "centre_eV": -3.3, "lower_mark_eV": -5.3, "upper_mark_eV": -1.4}, "Ge 4s": {"electrons_per_atom": 1.5, "centre_eV": -9.66, "lower_mark_eV": -10.9, "upper_mark_eV": -3.3}, "Ge 4p": {"electrons_per_atom": 2.9, "centre_eV": -4.32, "lower_mark_eV": -6.4, "upper_mark_eV": -1.2}}, "states_at_the_fermi_level_per_eV_per_atom": 0.21, "mean_states_per_eV_per_atom_in_ranges_from_the_fermi_level": {"−1.5 to 0 eV": 0.52, "−0.3 to 0 eV": 0.2, "0 to 0.3 eV": 0.25, "0 to 1.5 eV": 0.4}, "shares_at_the_fermi_level_percent": {"Pt 5d": 48, "Ge 4p": 24, "Sr 4d": 8, "Ge 4s": 2, "the rest": 18}, "states_at_the_fermi_level_per_eV_per_atom_of_its_element": {"Sr 4d": 0.083, "Pt 5d": 0.17, "Ge 4s": 0.026, "Ge 4p": 0.25}}, "structure": {"cell": {"a": 6.049, "b": 10.915, "c": 5.862}, "sites": [["Sr", "4c", 0, 0.2416, 0.25], ["Pt", "4c", 0, 0.68, 0.25], ["Pt", "8e", 0.274, 0, 0], ["Ge", "4c", 0, 0.897, 0.25]], "relaxed_in": "r²SCAN", "starting_structure": "a guess, made by putting other elements into another crystal's structure, and relaxing or resizing it with learned potentials"}, "ground_state": {"method": "r²SCAN", "program": "our DFT code", "energy_above_hull_meV_per_atom": 0, "magnetic_order": "none"}, "notes_on_the_results": {"notes": ["Within 1.5 eV of the Fermi level the density of states, per eV and atom and averaged over about 0.1 eV, is highest (1.11) at the lower end of that range. Within 1.5 eV of the Fermi level it is lowest (0.19) at −0.35 eV.", "The remaining notes are on the crystal's structure and ground state.", "Learned potentials relaxed some other structures of this formula and put them higher, and DFT didn't calculate them, so one may still be lower."]}, "run_times": {"this_property": ["Our DFT code, r²SCAN single point with density of states, 2 runs (10 atoms, 294 k-points, 1,859-point k-mesh for the density of states): 25 to 31 s each on 16 vCPUs (AMD EPYC).", "Of these, the runs added for the analysis of the shells (methods run: r²SCAN) used 8.3 vCPU-minutes.", "Of these, the runs added for the analysis of the Fermi level (methods run: r²SCAN) used 6.7 vCPU-minutes.", "A calculation may also rest on runs that weren't added for it."]}}